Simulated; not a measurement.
{"formula": "SrAcAl3O7", "space_group": "Cmm2", "property": "lattice thermal conductivity", "of": {"temperature_K": 300}, "method": {"name": "the phonons' Boltzmann equation with three-phonon, four-phonon and isotope scattering, and wave-like tunnelling between branches, on forces from r²SCAN", "program": "The DFT code, phono3py 4.13 and FourPhonon 1.3, with our own scripts for the force constants", "known_error": "In our test of r²SCAN near 300 K on 44 crystals that are bonded in three dimensions, it lay typically 13% above single crystals' measured values and 50% above polycrystals', and one in ten was off by a factor of 2."}, "notes": ["The crystal is taken as perfectly ordered, and any mixing of its elements on one kind of site, as in a solid solution, would usually lower the conductivity, and greatly if their masses differ widely.", "The conductivity is a mean over directions, for the perfect lattice as it is at 0 K, whether or not that survives to this temperature.", "The force constants were fitted to the forces in 70 randomly displaced supercells, with Born charges found by perturbation theory with r²SCAN.", "The strongest bonds set the cubic forces' share, which says little of a loosely held atom.", "The carriers' medians are weighted by the heat that each mode carries, and that of the free path needn't be the product of the other two. These medians follow whichever modes still carry the heat, so more scattering can raise them.", "Branches are counted from the lowest at each wavevector.", "The phonons' mesh has 162 wavevectors, and a listed mode's share of the heat is that of all its equivalent wavevectors together. The modes nearest Γ also stand for the longer waves that the mesh misses, so their shares, and those of the lowest frequencies, depend on the mesh.", "Tunnelling between branches is in the conductivity, and is left out of the shares of the heat and of the medians.", "Ac is taken as one isotope, and the defects that radioactive decay leaves in a real crystal, which lower its conductivity, are left out.", "Wavevectors q are in the reciprocal axes of the conventional cell.", "The vibrations are calculated without spin–orbit coupling, which can shift them with such heavy atoms.", "The remaining notes are on the crystal's structure and ground state.", "The gap in r²SCAN is typically 20 to 30% too narrow, by our tests."], "structure": {"cell": {"a": 11.136, "b": 11.365, "c": 5.302}, "sites": [["Sr", "4d", 0.16, 0, 0], ["Al", "4c", 0.25, 0.25, 0.4847], ["Al", "4d", 0.355, 0, 0.4529], ["Al", "4e", 0, 0.1395, 0.525], ["Ac", "4e", 0, 0.3347, 0.9828], ["O", "2a", 0, 0, 0.6581], ["O", "2b", 0, 0.5, 0.3207], ["O", "4d", 0.3615, 0, 0.7803], ["O", "4e", 0, 0.1424, 0.1988], ["O", "8f", 0.1243, 0.2109, 0.6704], ["O", "8f", 0.2077, 0.3743, 0.3038]], "relaxed_in": "r²SCAN", "starting_structure": "a guess, made by putting other elements into another crystal's structure, and relaxing or resizing it with learned potentials"}, "values": {"conductivity_W_per_m_K": 3.8, "conductivity_by_axis_W_per_m_K": {"a": 3.6, "b": 4.3, "c": 3.6}, "isotopically_pure_conductivity_W_per_m_K": 3.8, "conductivity_in_100_nm_grains_W_per_m_K": 2.5, "conductivity_by_axis_within_one_100_nm_grain_W_per_m_K": {"a": 2.6, "b": 3.0, "c": 2.0}, "frequency_below_which_heat_is_carried_in_100_nm_grains_cm-1": {"50%": 62, "90%": 379}, "percent_of_heat_by_the_lowest_three_branches_in_100_nm_grains": 56, "lattice_thermal_diffusivity_mm2_per_s": 1.8, "isochoric_heat_capacity_MJ_per_m3_K": 2.13, "heat_carriers": {"median_free_path_nm": 53, "median_speed_km_per_s": 2.9, "median_lifetime_ps": 19, "percent_of_heat_capacity_that_carries_half_the_heat": 0.4}, "frequency_below_which_heat_is_carried_cm-1": {"50%": 51, "90%": 297}, "percent_of_heat_by_frequency_cm-1": {"0 to 50": 48, "50 to 100": 31, "100 to 150": 4, "150 to 200": 3, "200 to 250": 2, "250 to 300": 2, "300 to 350": 2, "350 to 400": 2, "400 to 450": 2, "over 450": 3}, "percent_of_heat_by_branch": {"1": 18, "2": 33, "3": 20, "4": 5, "5": 2, "6": 1, "7 to 72": 21}, "modes_that_carry_the_most_heat": [{"branch": 3, "at": "q = (0, 0, 1/9)", "equivalent_wavevectors": 2, "frequency_cm-1": 42, "speed_km_per_s": 5.9, "lifetime_ps": 47, "percent_of_heat": 9.3}, {"branch": 3, "at": "q = (0, 1/3, 0)", "equivalent_wavevectors": 2, "frequency_cm-1": 62, "speed_km_per_s": 5.5, "lifetime_ps": 19, "percent_of_heat": 5.6}, {"branch": 2, "at": "q = (0, 1/3, 1/9)", "equivalent_wavevectors": 4, "frequency_cm-1": 40, "speed_km_per_s": 3.0, "lifetime_ps": 38, "percent_of_heat": 5.3}, {"branch": 2, "at": "q = (1/3, 0, 1/9)", "equivalent_wavevectors": 4, "frequency_cm-1": 40, "speed_km_per_s": 2.9, "lifetime_ps": 39, "percent_of_heat": 5.1}, {"branch": 2, "at": "q = (0, 1/3, 0)", "equivalent_wavevectors": 2, "frequency_cm-1": 32, "speed_km_per_s": 2.9, "lifetime_ps": 55, "percent_of_heat": 4.5}, {"branch": 3, "at": "q = (1/3, 0, 0)", "equivalent_wavevectors": 2, "frequency_cm-1": 57, "speed_km_per_s": 4.3, "lifetime_ps": 20, "percent_of_heat": 3.7}, {"branch": 2, "at": "q = (1/3, 0, 0)", "equivalent_wavevectors": 2, "frequency_cm-1": 32, "speed_km_per_s": 2.9, "lifetime_ps": 43, "percent_of_heat": 3.5}, {"branch": 2, "at": "q = (1/3, 1/3, 1/9)", "equivalent_wavevectors": 8, "frequency_cm-1": 52, "speed_km_per_s": 2.6, "lifetime_ps": 16, "percent_of_heat": 2.8}], "heat_capacity_weighted_anharmonic_linewidth_percent_of_frequency": 2.0, "cubic_forces_at_classical_thermal_displacements_percent_of_harmonic": 15, "four_phonon_percent_of_heat_carrying_phonons_scattering": 9, "tunnelling_percent_of_conductivity": 13}, "ground_state": {"method": "r²SCAN", "program": "dft", "energy_above_hull_meV_per_atom": 0, "magnetic_order": "none"}, "notes_on_the_results": {"notes": ["The conductivity would be 10% higher without four-phonon scattering, and unchanged in the relaxation-time approximation.", "Our own correction for the longest sound waves, which phono3py's mesh samples poorly, gives 19% of the conductivity.", "The grains' walls are taken to scatter every phonon. The conductivity in grains includes 0.51 W/(m K) of tunnelling, which was calculated again with the walls' scattering added to the modes' widths. The values by axis within one grain include tunnelling.", "Tunnelling isn't calculated again for the mean values without four-phonon scattering and with one isotope of each element, but is held at 0.51 W/(m K).", "By the fitted force constants, the lowest optical mode at Γ is 63 cm⁻¹, with 75% of its kinetic energy on Ac and 23% on Sr; and the lowest mode of the waves that double the cell, at q = (1/2, 1/2, 0), is 54 cm⁻¹, with 62% of its kinetic energy on Ac, 16% on O and 13% on Sr. A mode can be low because its atoms are heavy, so these shares needn't show which atom is held most loosely.", "A separate calculation of its harmonic spectrum, by frozen waves, found no imaginary mode at its own wavevectors."]}, "run_times": {"this_property": ["Drawing of randomly displaced supercells: 2 s on 4 vCPUs (AMD EPYC).", "r²SCAN single point, 74 runs: from 14 s (72 atoms, 4 k-points) to 2.5 min (120 atoms, 4 k-points) on 16 vCPUs, summing to 56 min.", "r²SCAN DFPT permittivity and Born charges with their ground state (24 atoms, 24 k-points, 96-point k-mesh for the field's response in a reduced basis): 3.5 min on 16 vCPUs (Intel Xeon).", "phono3py and FourPhonon, phonon Boltzmann transport with three-phonon scattering and randomly sampled four-phonon processes, after a fit of force constants to given forces (24 atoms, 162 three-phonon q-points): 7.3 min on 16 vCPUs (AMD EPYC).", "Together these used 18 vCPU-hours."]}}